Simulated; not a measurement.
{"formula": "ZrV2Mn3", "space_group": "P4/mmm", "property": "magnetic ordering temperature, exchange couplings and magnons", "method": {"name": "r²SCAN linear response, with a classical Monte Carlo", "program": "The DFT code and UppASD 6.0.2"}, "notes": ["The spins are turned slightly, with all the electrons free to relax, and the energy is mapped on E = −Σ J e·e over pairs of unit vectors, so a positive J favours parallel spins.", "In a ferrimagnet the Curie–Weiss temperature describes only the susceptibility far above the transition, and says little about the transition itself.", "The Curie–Weiss temperature is much rougher than an ordering temperature, and can have the wrong sign where couplings compete.", "A coupling's neighbours are the number of such pairs that an atom of its first site has, on average.", "An element's sites are numbered as they come in the structure.", "The remaining notes are on the crystal's structure and ground state.", "r²SCAN can give a metal moments that are too large, or that the real one lacks, and can choose the wrong order.", "r²SCAN's large moments on V or Mn made several metals' volumes over 5% too large in our tests."], "caution": "Some of these results are doubtful; see the notes after them.", "values": {"curie_temperature_K": 2540, "mean_field_temperature_K": 3520, "curie_weiss_temperature_K": -4600, "model_keeps_the_order": true, "magnon_bandwidth_meV": 844, "spin_wave_stiffness_meV_Å2": 3330, "exchange_stiffness_pJ_per_m": 51, "mean_spins_with_what_they_induce_μB": {"V": 2.5, "Mn1": 2.93, "Mn2": 2.78}, "chief_couplings": [{"pair": "V–Mn2", "distance_Å": 2.56, "neighbours": 4, "spins": "opposed", "J_meV": -153.3}, {"pair": "V–Mn2", "distance_Å": 5.01, "neighbours": 8, "spins": "opposed", "J_meV": -8.0}, {"pair": "V–Mn1", "distance_Å": 2.64, "neighbours": 4, "spins": "opposed", "J_meV": -143.4}, {"pair": "V–Mn1", "distance_Å": 5.05, "neighbours": 8, "spins": "opposed", "J_meV": -7.8}, {"pair": "Mn1–Mn2", "distance_Å": 2.9, "neighbours": 2, "spins": "parallel", "J_meV": -0.6}, {"pair": "Mn1–Mn2", "distance_Å": 4.21, "neighbours": 8, "spins": "parallel", "J_meV": -14.2}, {"pair": "V–V", "distance_Å": 3.05, "neighbours": 4, "spins": "parallel", "J_meV": -67.2}, {"pair": "V–V", "distance_Å": 3.05, "neighbours": 1, "spins": "parallel", "J_meV": -36.0}, {"pair": "Mn1–Mn1", "distance_Å": 3.05, "neighbours": 4, "spins": "parallel", "J_meV": -25.5}, {"pair": "Mn1–Mn1", "distance_Å": 4.31, "neighbours": 4, "spins": "parallel", "J_meV": -12.1}, {"pair": "Mn2–Mn2", "distance_Å": 3.05, "neighbours": 4, "spins": "parallel", "J_meV": 4.8}, {"pair": "Mn2–Mn2", "distance_Å": 4.1, "neighbours": 1, "spins": "parallel", "J_meV": 60.5}]}, "structure": {"cell": {"a": 3.048, "c": 9.905}, "sites": [["Zr", "1a", 0, 0, 0], ["V", "2g", 0, 0, 0.3465], ["Mn", "1d", 0.5, 0.5, 0.5], ["Mn", "2h", 0.5, 0.5, 0.2069]], "relaxed_in": "r²SCAN", "starting_structure": "a guess, made by putting other elements into a known structure and scaling its cell"}, "ground_state": {"method": "r²SCAN", "program": "dft", "energy_above_hull_meV_per_atom": 27, "magnetic_order": "ferrimagnetic"}, "notes_on_the_results": {"notes": ["Its ordering temperature is far above any that has been measured, so it is probably much too high.", "In this calculation it is a metal. The moment on Zr (0.82 μB) counts as induced, and not as a spin. Induced moments are by Hirshfeld's partitioning.", "All of one atom's couplings add up to: V +1010, Mn1 +1010, Mn2 +710 meV. In such a sum each counts as positive where it favours this order. The model fades them out between 12 and 24 Å, and each sum is of the faded ones, though the chief couplings are given whole. In the model, parallel spins lie 1060 meV per spin above this order, with the structure held.", "In the model this order is stable against every small turn, so no spiral, canting or other order lies lower.", "The magnons are from linear spin-wave theory without anisotropy. Their stiffness is the geometric mean of three principal values that run from 2700 to 3700 meV Å². The higher magnons would be broadened by the electrons' spin flips.", "The response is on a k-mesh of 972 points, with a smearing of 0.1 eV.", "A metal's distant couplings converge slowly. In our test on 142 metals of up to 16 atoms, by the force theorem, a k-mesh 1.5 times as fine, with the couplings faded out by 36 Å, changed the mean-field temperature by a median 1%. It changed those stiffnesses and magnon speeds that we would give as values by a median 3%, and one in ten by over 14%, and it reversed the order's stability against small turns in 9 of the metals."]}, "run_times": {"this_property": ["r²SCAN single point (6 atoms, 243 k-points, spin-polarised, light settings): 9 s on 4 vCPUs (AMD EPYC).", "r²SCAN single point with exchange couplings (6 atoms, 972 k-points, spin-polarised): 17 min on 4 vCPUs (Intel Xeon).", "UppASD, classical Heisenberg Monte Carlo temperature scan with the model's ground state and spin waves (5 spins and 7,818 couplings per cell, supercells of some thousands of spins): 15 min on 4 vCPUs (AMD EPYC).", "Together these used 2.1 vCPU-hours."]}}